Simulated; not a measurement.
{"material": "P6₃/mmc MoTe₂(0001) on P6₃/mmc BN(0001)", "family": "junctions of semiconductors and insulators", "design": {"substrate": "BN", "film": "MoTe2", "fit": 1}, "method": "One abrupt interface between two stoichiometric slabs in vacuum, at 0 K, with the film strained to the substrate. Indices are on the axes of each space group's standard setting. Each crystal was relaxed beforehand in r²SCAN+rVV10 in VASP. The learned potential PET-MAD ranked its faces and endings, and with D3 chose the arrangement, and but for magnetic metals and some other magnets set the film's thinning and inner displacements and each slab's far face, which DFT holds as they are. r²SCAN+rVV10 in our DFT code (PAW, 480 eV, dipole correction) relaxed up to 6 Å on each side of the interface, and the same atoms of each slab alone, for up to three pairs of endings. The values are those of the pair with the highest work of separation less the cost of its two cuts, which is the potential's less what the bare slabs gain in DFT. Band edges are those of the unstrained bulk crystals in HSE06, plus any spin–orbit shift from r²SCAN in VASP, lined up by the atoms' potentials in each slab's middle, and followed to the interface along any field there.", "check_against_measurements": {"summary": "The valence offsets were compared with published measurements on 103 pairs, whatever face was measured, and the conduction offsets on 40, many of them derived from measured gaps. They were 0.91 and 0.93 eV off (root mean square). Half of the valence offsets were within 0.38 eV, but 19 missed by over 1 eV, and the worst by 3.9 eV. Sorted afterwards, those with a face that is said to be made neutral by a partly filled plane, or with a warning of a field, did no better than predicting no change, and those with a gap of over 6 eV were about 1.2 eV off. The work and the dipole are unchecked. About a fifth of the library was added after this comparison: most of its magnets, ordered alloys and semimetals, every crystal of over 24 atoms, and those with Pr, Nd or a noble gas.", "properties": {"valence offset": {"bar": "missed, with a mean error in a change of 0.92 eV, against a bar of 0.35 and 1.76 for predicting no change", "least_change_taken_as_resolved": "0.95 eV"}, "conduction offset": {"bar": "missed, with a mean error in a change of 0.70 eV, against a bar of 0.35 and 1.42 for predicting no change", "least_change_taken_as_resolved": "0.95 eV"}}}, "warnings": ["Nothing tests how far the two crystals would react in time, or whether this interface could be grown. Other faces, endings or oxygen contents can give very different values."], "substrate": {"formula": "BN", "space_group": "P6_3/mmc", "lattice_lengths_A": [2.502, 2.502, 6.471], "face": "(0001)", "cells_in_the_ending": 1, "outer_planes_before_relaxing": "BN, BN at 3.2 Å", "on_the_relaxed_bare_face": "each element's outermost atom lies at a depth of 0.0 Å for B and 0.0 Å for N", "hse06_gap_eV": 5.52, "r2scan_rvv10_gap_without_spin_orbit_coupling_eV": 4.72, "spin_orbit_coupling_included": false, "bare_ionisation_energy_eV": 6.58, "bare_electron_affinity_eV": 1.07}, "film": {"formula": "MoTe2", "space_group": "P6_3/mmc", "lattice_lengths_A": [3.546, 3.546, 14.239], "face": "(0001)", "cells_in_the_ending": 1, "outer_planes_before_relaxing": "Te, Mo at 1.8 Å", "on_the_relaxed_bare_face": "each element's outermost atom lies at a depth of 0.0 Å for Te and 1.8 Å for Mo", "note": "The lattice lengths are the unstrained crystal's, and the bare levels the strained film's.", "hse06_gap_eV": 1.21, "r2scan_rvv10_gap_without_spin_orbit_coupling_eV": 0.9, "spin_orbit_coupling_included": true, "bare_ionisation_energy_eV": 4.98, "bare_electron_affinity_eV": 3.78}, "fit": "7 cells of MoTe₂(0001) on 13 of BN(0001), with [1-540] along [7-5-20], in 70.5 Å² and 240 atoms; the film is strained by −3.8% and −3.8% in the plane and +3.2% along its normal", "values": {"valence_offset_eV": 1.86, "conduction_offset_eV": -2.45, "work_of_separation_J_per_m2": 0.35, "shortest_distance_across_A": 3.63, "interface_dipole_eV": 0.26, "alignment": "straddling (type I), with the lower conduction edge in MoTe₂ and the higher valence edge in MoTe₂"}, "standard_errors": {}, "definitions": {"valence_offset_eV": "The film's valence edge less the substrate's.", "conduction_offset_eV": "The film's conduction edge less the substrate's.", "work_of_separation_J_per_m2": "The energy to part the interface into two relaxed slabs, with the film still strained.", "shortest_distance_across_A": "The shortest distance between an atom of the substrate and one of the film.", "interface_dipole_eV": "How far joining raises the film's levels against the substrate's, from where a common vacuum level puts them."}, "search": ["the learned potential PET-MAD, with D3's dispersion, relaxed 32 placings, and has a work of separation of 0.35 J/m² for this one", "BN ends, before relaxing and in one cell of its face, in BN, BN at 3.2 Å", "MoTe₂ ends, before relaxing and in one cell of its face, in Te, Mo at 1.8 Å"], "other_endings": [], "bonding": "shortest distance across 3.63 Å (Te–B, the film's atom first); contacts within 1.17 times their covalent radii and 0.7 Å of both atoms' shortest: none", "structure": {"cell_A": [[-2.502, 8.668, 0.0], [-6.256, -6.501, 0.0], [0.0, 0.0, 60.48]], "symbols": "B N B N B N B N B N B N B N B N B N B N B N B N B N B N B N B N B N B N B N B N B N B N B N B N B N B N B N B N B N B N B N B N B N B N B N B N B N B N B N B N B N B N B N B N B N B N B N B N B N B N B N B N B N B N B N B N B N B N B N B N B N B N B N B N B N B N B N B N B N B N B N B N B N B N B N B N B N B N Te Mo Te Te Mo Te Te Mo Te Te Mo Te Te Mo Te Te Mo Te Te Mo Te Te Mo Te Te Mo Te Te Mo Te Te Mo Te Te Mo Te Te Mo Te Te Mo Te Te Mo Te Te Mo Te Te Mo Te Te Mo Te Te Mo Te Te Mo Te Te Mo Te Te Mo Te Te Mo Te Te Mo Te Te Mo Te Te Mo Te Te Mo Te Te Mo Te", "substrate_atoms": 156, "positions_from_the_learned_potential_A": [[-4.99, -2.89, 7.42], [-3.74, -3.61, 7.42], [-3.76, -3.62, 10.74], [-5.01, -2.9, 10.74], [-5.0, -2.89, 14.11], [-3.75, -3.61, 14.11], [-3.75, -3.61, 17.34], [-5.0, -2.89, 17.34], [-5.0, -2.88, 20.7], [-3.75, -3.61, 20.7], [-3.77, -3.6, 24.03], [-5.02, -2.88, 24.0], [-6.24, -0.72, 7.42], [-4.99, -1.44, 7.42], [-5.01, -1.45, 10.74], [-6.27, -0.73, 10.74], [-6.26, -0.72, 14.11], [-5.0, -1.44, 14.11], [-5.0, -1.44, 17.34], [-6.26, -0.72, 17.34], [-6.25, -0.72, 20.7], [-5.0, -1.44, 20.7], [-5.02, -1.43, 24.01], [-6.27, -0.71, 24.02], [-7.49, 1.44, 7.42], [-6.24, 0.72, 7.42], [-6.27, 0.71, 10.74], [-7.52, 1.44, 10.74], [-7.51, 1.44, 14.11], [-6.26, 0.72, 14.11], [-6.26, 0.72, 17.34], [-7.51, 1.44, 17.34], [-7.5, 1.45, 20.7], [-6.25, 0.73, 20.7], [-6.27, 0.73, 24.04], [-7.52, 1.46, 24.07], [-3.74, -0.72, 7.42], [-2.49, -1.44, 7.42], [-2.51, -1.45, 10.74], [-3.76, -0.73, 10.74], [-3.75, -0.72, 14.11], [-2.5, -1.44, 14.11], [-2.5, -1.44, 17.34], [-3.75, -0.72, 17.34], [-3.75, -0.72, 20.7], [-2.5, -1.44, 20.7], [-2.52, -1.43, 24.05], [-3.77, -0.71, 24.03], [-4.99, 1.44, 7.42], [-3.74, 0.72, 7.42], [-3.76, 0.71, 10.74], [-5.01, 1.44, 10.74], [-5.0, 1.44, 14.11], [-3.75, 0.72, 14.11], [-3.75, 0.72, 17.34], [-5.0, 1.44, 17.34], [-5.0, 1.45, 20.7], [-3.75, 0.73, 20.7], [-3.77, 0.73, 24.04], [-5.02, 1.46, 24.05], [-6.24, 3.61, 7.42], [-4.99, 2.89, 7.42], [-5.01, 2.88, 10.74], [-6.27, 3.6, 10.74], [-6.26, 3.61, 14.11], [-5.0, 2.89, 14.11], [-5.0, 2.89, 17.34], [-6.26, 3.61, 17.34], [-6.25, 3.62, 20.7], [-5.0, 2.9, 20.7], [-5.02, 2.9, 24.05], [-6.27, 3.62, 24.04], [-2.49, 1.44, 7.42], [-1.23, 0.72, 7.42], [-1.26, 0.71, 10.74], [-2.51, 1.44, 10.74], [-2.5, 1.44, 14.11], [-1.25, 0.72, 14.11], [-1.25, 0.72, 17.34], [-2.5, 1.44, 17.34], [-2.5, 1.45, 20.7], [-1.25, 0.73, 20.7], [-1.27, 0.73, 24.06], [-2.52, 1.46, 24.05], [-3.74, 3.61, 7.42], [-2.49, 2.89, 7.42], [-2.51, 2.88, 10.74], [-3.76, 3.6, 10.74], [-3.75, 3.61, 14.11], [-2.5, 2.89, 14.11], [-2.5, 2.89, 17.34], [-3.75, 3.61, 17.34], [-3.75, 3.62, 20.7], [-2.5, 2.9, 20.7], [-2.52, 2.9, 24.05], [-3.77, 3.62, 24.05], [-4.99, 5.78, 7.42], [-3.74, 5.06, 7.42], [-3.76, 5.05, 10.74], [-5.01, 5.77, 10.74], [-5.0, 5.78, 14.11], [-3.75, 5.06, 14.11], [-3.75, 5.06, 17.34], [-5.0, 5.78, 17.34], [-5.0, 5.79, 20.7], [-3.75, 5.06, 20.7], [-3.77, 5.07, 24.05], [-5.02, 5.79, 24.04], [-6.24, -5.06, 7.42], [-7.49, 2.89, 7.42], [-7.52, 2.88, 10.74], [-6.27, -5.07, 10.74], [-6.26, -5.06, 14.11], [-7.51, 2.89, 14.11], [-7.51, 2.89, 17.34], [-6.26, -5.06, 17.34], [-6.25, -5.05, 20.7], [-7.5, 2.9, 20.7], [-7.52, 2.9, 24.05], [-6.27, -5.04, 24.04], [-1.23, 3.61, 7.42], [-6.24, -3.61, 7.42], [-6.27, -3.62, 10.74], [-1.26, 3.6, 10.74], [-1.25, 3.61, 14.11], [-6.26, -3.61, 14.11], [-6.26, -3.61, 17.34], [-1.25, 3.61, 17.34], [-1.25, 3.62, 20.7], [-6.25, -3.61, 20.7], [-6.27, -3.6, 24.02], [-1.27, 3.62, 24.02], [-2.49, 5.78, 7.42], [-7.49, -1.44, 7.42], [-7.52, -1.45, 10.74], [-2.51, 5.77, 10.74], [-2.5, 5.78, 14.11], [-7.51, -1.44, 14.11], [-7.51, -1.44, 17.34], [-2.5, 5.78, 17.34], [-2.5, 5.79, 20.7], [-7.5, -1.44, 20.7], [-7.52, -1.43, 24.03], [-2.52, 5.79, 24.06], [-1.23, -0.72, 7.42], [-2.49, 7.22, 7.42], [-2.51, 7.21, 10.74], [-1.26, -0.73, 10.74], [-1.25, -0.72, 14.11], [-2.5, 7.22, 14.11], [-2.5, 7.22, 17.34], [-1.25, -0.72, 17.34], [-1.25, -0.72, 20.7], [-2.5, 7.23, 20.7], [-2.52, 7.23, 24.07], [-1.27, -0.71, 24.08], [-3.54, 2.05, 53.06], [-1.94, 3.19, 51.22], [-3.54, 2.05, 49.38], [-1.93, 3.19, 45.83], [-3.54, 2.05, 43.98], [-1.93, 3.19, 42.13], [-3.54, 2.04, 38.49], [-1.93, 3.17, 36.64], [-3.54, 2.04, 34.8], [-1.93, 3.17, 31.22], [-3.54, 2.03, 29.38], [-1.93, 3.17, 27.54], [-4.97, -1.05, 53.06], [-3.36, 0.09, 51.22], [-4.97, -1.05, 49.38], [-3.36, 0.09, 45.83], [-4.97, -1.04, 43.98], [-3.36, 0.09, 42.13], [-4.97, -1.06, 38.49], [-3.36, 0.08, 36.64], [-4.97, -1.06, 34.8], [-3.36, 0.07, 31.23], [-4.97, -1.06, 29.38], [-3.35, 0.07, 27.54], [-1.57, -0.74, 53.06], [-6.22, -6.1, 51.22], [-1.58, -0.74, 49.38], [-6.22, -6.1, 45.83], [-1.57, -0.73, 43.98], [-6.22, -6.1, 42.13], [-1.57, -0.75, 38.49], [-6.22, -6.11, 36.64], [-1.57, -0.75, 34.8], [-6.22, -6.12, 31.23], [-1.57, -0.75, 29.38], [-6.22, -6.12, 27.54], [-6.4, -4.14, 53.06], [-4.79, -3.01, 51.22], [-6.4, -4.14, 49.38], [-4.79, -3.0, 45.83], [-6.4, -4.14, 43.98], [-4.79, -3.01, 42.13], [-6.4, -4.15, 38.49], [-4.79, -3.02, 36.64], [-6.4, -4.15, 34.8], [-4.79, -3.02, 31.22], [-6.4, -4.16, 29.38], [-4.79, -3.02, 27.54], [-5.51, 4.84, 53.06], [-3.9, 5.97, 51.22], [-5.51, 4.84, 49.38], [-3.9, 5.97, 45.83], [-5.5, 4.84, 43.98], [-3.9, 5.97, 42.13], [-5.51, 4.83, 38.49], [-3.9, 5.96, 36.64], [-5.51, 4.82, 34.8], [-3.89, 5.96, 31.23], [-5.5, 4.82, 29.38], [-3.89, 5.96, 27.54], [-2.11, 5.15, 53.06], [-6.76, -0.22, 51.22], [-2.11, 5.15, 49.38], [-6.76, -0.22, 45.83], [-2.11, 5.15, 43.98], [-6.76, -0.22, 42.13], [-2.11, 5.13, 38.49], [-6.76, -0.23, 36.64], [-2.11, 5.13, 34.8], [-6.75, -0.24, 31.22], [-2.11, 5.13, 29.38], [-6.76, -0.24, 27.54], [-6.94, 1.74, 53.06], [-5.33, 2.88, 51.22], [-6.94, 1.74, 49.38], [-5.33, 2.88, 45.83], [-6.93, 1.74, 43.98], [-5.33, 2.88, 42.13], [-6.94, 1.73, 38.49], [-5.33, 2.86, 36.64], [-6.94, 1.73, 34.8], [-5.32, 2.86, 31.23], [-6.93, 1.72, 29.38], [-5.32, 2.86, 27.54]], "relaxed_positions_A": [[-4.99, -2.89, 7.42], [-3.74, -3.61, 7.42], [-3.76, -3.62, 10.74], [-5.01, -2.9, 10.74], [-5.0, -2.89, 14.11], [-3.75, -3.61, 14.11], [-3.75, -3.61, 17.34], [-5.0, -2.89, 17.34], [-5.01, -2.88, 20.66], [-3.75, -3.6, 20.66], [-3.77, -3.6, 23.94], [-5.02, -2.88, 23.9], [-6.24, -0.72, 7.42], [-4.99, -1.44, 7.42], [-5.01, -1.45, 10.74], [-6.27, -0.73, 10.74], [-6.26, -0.72, 14.11], [-5.0, -1.44, 14.11], [-5.0, -1.44, 17.34], [-6.26, -0.72, 17.34], [-6.26, -0.72, 20.66], [-5.01, -1.44, 20.66], [-5.02, -1.43, 23.92], [-6.27, -0.71, 23.93], [-7.49, 1.44, 7.42], [-6.24, 0.72, 7.42], [-6.27, 0.71, 10.74], [-7.52, 1.44, 10.74], [-7.51, 1.44, 14.11], [-6.26, 0.72, 14.11], [-6.26, 0.72, 17.34], [-7.51, 1.44, 17.34], [-7.51, 1.45, 20.66], [-6.26, 0.73, 20.66], [-6.27, 0.73, 23.96], [-7.52, 1.46, 23.99], [-3.74, -0.72, 7.42], [-2.49, -1.44, 7.42], [-2.51, -1.45, 10.74], [-3.76, -0.73, 10.74], [-3.75, -0.72, 14.11], [-2.5, -1.44, 14.11], [-2.5, -1.44, 17.34], [-3.75, -0.72, 17.34], [-3.75, -0.72, 20.66], [-2.5, -1.44, 20.66], [-2.52, -1.43, 23.97], [-3.77, -0.71, 23.94], [-4.99, 1.44, 7.42], [-3.74, 0.72, 7.42], [-3.76, 0.71, 10.74], [-5.01, 1.44, 10.74], [-5.0, 1.44, 14.11], [-3.75, 0.72, 14.11], [-3.75, 0.72, 17.34], [-5.0, 1.44, 17.34], [-5.01, 1.45, 20.66], [-3.75, 0.73, 20.66], [-3.77, 0.73, 23.96], [-5.02, 1.46, 23.97], [-6.24, 3.61, 7.42], [-4.99, 2.89, 7.42], [-5.01, 2.88, 10.74], [-6.27, 3.6, 10.74], [-6.26, 3.61, 14.11], [-5.0, 2.89, 14.11], [-5.0, 2.89, 17.34], [-6.26, 3.61, 17.34], [-6.26, 3.62, 20.66], [-5.01, 2.9, 20.66], [-5.02, 2.9, 23.97], [-6.27, 3.62, 23.96], [-2.49, 1.44, 7.42], [-1.23, 0.72, 7.42], [-1.26, 0.71, 10.74], [-2.51, 1.44, 10.74], [-2.5, 1.44, 14.11], [-1.25, 0.72, 14.11], [-1.25, 0.72, 17.34], [-2.5, 1.44, 17.34], [-2.5, 1.45, 20.66], [-1.25, 0.73, 20.66], [-1.27, 0.73, 23.98], [-2.52, 1.46, 23.97], [-3.74, 3.61, 7.42], [-2.49, 2.89, 7.42], [-2.51, 2.88, 10.74], [-3.76, 3.6, 10.74], [-3.75, 3.61, 14.11], [-2.5, 2.89, 14.11], [-2.5, 2.89, 17.34], [-3.75, 3.61, 17.34], [-3.75, 3.62, 20.66], [-2.5, 2.9, 20.66], [-2.52, 2.9, 23.96], [-3.77, 3.62, 23.98], [-4.99, 5.78, 7.42], [-3.74, 5.06, 7.42], [-3.76, 5.05, 10.74], [-5.01, 5.77, 10.74], [-5.0, 5.78, 14.11], [-3.75, 5.06, 14.11], [-3.75, 5.06, 17.34], [-5.0, 5.78, 17.34], [-5.01, 5.79, 20.66], [-3.75, 5.06, 20.66], [-3.77, 5.07, 23.98], [-5.02, 5.79, 23.96], [-6.24, -5.06, 7.42], [-7.49, 2.89, 7.42], [-7.52, 2.88, 10.74], [-6.27, -5.07, 10.74], [-6.26, -5.06, 14.11], [-7.51, 2.89, 14.11], [-7.51, 2.89, 17.34], [-6.26, -5.06, 17.34], [-6.26, -5.05, 20.66], [-7.51, 2.9, 20.66], [-7.52, 2.9, 23.97], [-6.27, -5.04, 23.96], [-1.23, 3.61, 7.42], [-6.24, -3.61, 7.42], [-6.27, -3.62, 10.74], [-1.26, 3.6, 10.74], [-1.25, 3.61, 14.11], [-6.26, -3.61, 14.11], [-6.26, -3.61, 17.34], [-1.25, 3.61, 17.34], [-1.25, 3.62, 20.66], [-6.26, -3.6, 20.66], [-6.27, -3.6, 23.93], [-1.27, 3.62, 23.93], [-2.49, 5.78, 7.42], [-7.49, -1.44, 7.42], [-7.52, -1.45, 10.74], [-2.51, 5.77, 10.74], [-2.5, 5.78, 14.11], [-7.51, -1.44, 14.11], [-7.51, -1.44, 17.34], [-2.5, 5.78, 17.34], [-2.5, 5.79, 20.66], [-7.51, -1.44, 20.66], [-7.52, -1.43, 23.94], [-2.52, 5.79, 23.98], [-1.23, -0.72, 7.42], [-2.49, 7.22, 7.42], [-2.51, 7.21, 10.74], [-1.26, -0.73, 10.74], [-1.25, -0.72, 14.11], [-2.5, 7.22, 14.11], [-2.5, 7.22, 17.34], [-1.25, -0.72, 17.34], [-1.25, -0.72, 20.66], [-2.5, 7.23, 20.67], [-2.52, 7.23, 23.99], [-1.27, -0.71, 24.0], [-3.54, 2.05, 53.09], [-1.93, 3.18, 51.25], [-3.54, 2.04, 49.4], [-1.93, 3.18, 45.85], [-3.53, 2.05, 44.0], [-1.93, 3.18, 42.16], [-3.54, 2.03, 38.51], [-1.93, 3.17, 36.67], [-3.54, 2.03, 34.82], [-1.92, 3.17, 31.28], [-3.53, 2.03, 29.43], [-1.93, 3.17, 27.59], [-4.97, -1.05, 53.09], [-3.36, 0.08, 51.25], [-4.97, -1.05, 49.4], [-3.36, 0.09, 45.85], [-4.96, -1.05, 44.0], [-3.36, 0.08, 42.16], [-4.97, -1.06, 38.51], [-3.36, 0.07, 36.67], [-4.97, -1.06, 34.82], [-3.35, 0.07, 31.28], [-4.96, -1.06, 29.43], [-3.35, 0.07, 27.59], [-1.57, -0.74, 53.09], [-6.22, -6.11, 51.25], [-1.57, -0.74, 49.4], [-6.22, -6.11, 45.85], [-1.57, -0.74, 44.0], [-6.22, -6.11, 42.16], [-1.57, -0.75, 38.51], [-6.22, -6.12, 36.67], [-1.57, -0.75, 34.82], [-6.21, -6.12, 31.28], [-1.57, -0.75, 29.43], [-6.21, -6.12, 27.59], [-6.4, -4.15, 53.09], [-4.79, -3.01, 51.25], [-6.4, -4.15, 49.4], [-4.79, -3.01, 45.85], [-6.39, -4.15, 44.0], [-4.79, -3.01, 42.16], [-6.4, -4.16, 38.51], [-4.79, -3.02, 36.67], [-6.4, -4.16, 34.82], [-4.78, -3.02, 31.28], [-6.39, -4.16, 29.43], [-4.78, -3.02, 27.59], [-5.5, 4.83, 53.09], [-3.9, 5.97, 51.25], [-5.5, 4.83, 49.4], [-3.89, 5.97, 45.85], [-5.5, 4.83, 44.0], [-3.89, 5.97, 42.16], [-5.5, 4.82, 38.51], [-3.89, 5.95, 36.67], [-5.5, 4.82, 34.82], [-3.89, 5.95, 31.28], [-5.5, 4.82, 29.43], [-3.89, 5.96, 27.59], [-2.11, 5.14, 53.09], [-6.76, -0.22, 51.25], [-2.11, 5.14, 49.4], [-6.75, -0.22, 45.85], [-2.1, 5.14, 44.0], [-6.75, -0.22, 42.16], [-2.11, 5.13, 38.51], [-6.75, -0.24, 36.67], [-2.11, 5.13, 34.82], [-6.75, -0.24, 31.28], [-2.1, 5.13, 29.43], [-6.75, -0.23, 27.59], [-6.93, 1.74, 53.09], [-5.33, 2.87, 51.25], [-6.93, 1.73, 49.4], [-5.32, 2.87, 45.85], [-6.93, 1.74, 44.0], [-5.32, 2.87, 42.16], [-6.93, 1.72, 38.51], [-5.32, 2.86, 36.67], [-6.93, 1.72, 34.82], [-5.32, 2.86, 31.28], [-6.93, 1.72, 29.43], [-5.32, 2.86, 27.59]], "largest_force_eV_per_A": 0.019}, "run_times": ["structure search with the learned potential PET-MAD and D3 (240 atoms): 1,049 s on 16 vCPUs (AMD EPYC).", "r²SCAN+rVV10 potentials and edges of a bulk crystal in our DFT code, 2 runs (4 to 6 atoms): 3 to 4 s each on 16 vCPUs (AMD EPYC).", "HSE06 band edges of a bulk crystal in our DFT code, 2 runs (4 to 6 atoms): 4 to 31 s each on 16 vCPUs (AMD EPYC, Intel Xeon).", "r²SCAN+rVV10 relaxation of a slab in our DFT code, 3 runs (84 to 240 atoms): 46 to 561 s each on 16 vCPUs (AMD EPYC).", "r²SCAN+rVV10 single point of a slab in our DFT code (240 atoms): 407 s on 60 vCPUs (Intel Xeon).", "r²SCAN+rVV10 single point of a slab in our DFT code, 2 runs (84 to 156 atoms): 118 to 140 s each on 16 vCPUs (AMD EPYC, Intel Xeon)."]}